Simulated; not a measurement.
{"formula": "BiCmO3", "space_group": "C2/m", "property": "effective masses", "method": {"name": "r²SCAN without spin–orbit coupling or phonons, as the bare bands' conductivity masses, averaged over each edge's carriers at 300 K", "program": "The DFT code and BoltzTraP2 26.3.1"}, "notes": ["A carrier's mass is the harmonic mean over directions.", "The distance to the next band is the least at one k-point, among the states within 0.1 eV of the edge.", "The moments are held in their order, which a real crystal may have lost at 300 K. Another order, even of nearly the same energy, can halve or double a heavy mass.", "Values are capped at 50 mₑ. A heavier mass is only rough, and the interpolation's noise can make it far too light.", "In reality an actinide's 5f bands are much changed by spin–orbit coupling and by correlation, which are left out, so the figures for any edge that is made of them are only a rough guide.", "Coordinates of k are in the reciprocal axes of the conventional cell.", "The remaining notes are on the crystal's structure and ground state.", "Nearly all the compounds of Cm from which the hull is built are copies of like elements' compounds, so a missing competing phase is likelier than usual.", "The gap in r²SCAN is typically 20 to 30% too narrow, by our tests.", "With spin–orbit coupling a gap in r²SCAN is usually too narrow, so it needn't be nearer the real one than the gap without.", "r²SCAN can choose the wrong magnetic order, or give one to a crystal that really has none."], "caution": "Some of these results are doubtful; see the notes after them.", "values": {"electron_mass_mₑ": 0.51, "electron_masses_by_direction_mₑ": {"along b": 0.43, "at 11° from [10−1]": 0.46, "at 30° from [101]": 0.72}, "electron_density_of_states_mass_mₑ": 0.51, "effective_density_of_conduction_states_at_300_K_per_cm3": 9.1e+18, "conduction_bottom_at": "zone-boundary point k = (0, 0, 0.5)", "distance_to_the_next_conduction_band_of_its_spin_eV": 1.08, "hole_mass_mₑ": 11, "hole_masses_by_direction_mₑ": {"along b": 6.2, "at 6° from c": 11, "at 6° from the normal to the bc plane": "over 50"}, "hole_density_of_states_mass_mₑ": 15, "effective_density_of_valence_states_at_300_K_per_cm3": 1.4e+21, "valence_top_at": "zone-boundary point k = (1, 0, 0)", "distance_to_the_next_valence_band_of_its_spin_eV": 0.08}, "structure": {"cell": {"a": 13.807, "b": 3.776, "c": 6.861, "beta": 118.7}, "sites": [["Bi", "4i", 0.1182, 0, 0.4568], ["Cm", "4i", 0.3668, 0, 0.029], ["O", "4i", 0.0615, 0, 0.7148], ["O", "4i", 0.2403, 0, 0.1724], ["O", "4i", 0.4261, 0, 0.752]], "relaxed_in": "r²SCAN", "starting_structure": "a guess, made by putting other elements into another crystal's structure, with its cell estimated from like compounds, by learned potentials and a fit to DFT's volumes"}, "ground_state": {"method": "r²SCAN", "program": "dft", "energy_above_hull_meV_per_atom": 0, "magnetic_order": "antiferromagnetic"}, "notes_on_the_results": {"notes": ["Holes, whose edge lies at the zone-boundary point k = (1, 0, 0): 6.22 mₑ along b, 11.0 at 6° from c and 63 at 6° from the normal to the bc plane, with a harmonic mean of 11.2. Their density-of-states mass, with all bands and valleys, is 14.7 mₑ. At the edge's own wavevector, the next band of its spin lies 0.24 eV lower. Among the states within 0.1 eV of the edge, that vertical distance falls to about 0.08 eV.", "HSE06 puts the valence top at zone-boundary point k = (1, 0, −0.5), so the holes' masses may differ from these.", "The remaining notes are on the crystal's structure and ground state.", "In rougher runs, whose k-points may differ, another magnetic order lies only 0.2 meV per Cm above the one that is given, and has a gap in r²SCAN that is about 0.5 eV narrower."], "on_the_method": {"known_error": "We have no test on magnets or on bands as narrow as its holes', whose masses depend strongly on the functional, and whose real carriers often hop as small polarons."}}, "run_times": {"this_property": ["r²SCAN single point with band energies, 5 runs (10 atoms, 240 k-points, spin-polarised): from 44 s (bands at 112 k-points) to 97 s (bands at 320 k-points) on 16 vCPUs (Intel Xeon), summing to 5.2 min.", "BoltzTraP2, band interpolation and Boltzmann transport (10 atoms, 8 bands, 535 irreducible k-points): 15 s on 4 vCPUs (AMD EPYC).", "Together these used 84 vCPU-minutes."]}}